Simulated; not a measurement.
{"what": "the As 3d XPS line, atom by atom", "series": ["the As 3d line in this stack, by the atom's bonds and depth, with typical atoms of the commonest and the most unlike bondings"], "stack": "HfO₂ on In-terminated InAs(001)", "model": "The clean cell has 227 atoms and is 12.2 × 12.2 Å in the plane. It repeats 16 Å of InAs and 12 Å of amorphous HfO₂, with no vacuum. The cell is a periodic stack of 16 Å of InAs(001), at its own r²SCAN lattice in the plane, and 12 Å of amorphous HfO₂, of about 9.9 g/cm³. The channel's two faces have 35 In–O and 2 In–H bonds. The film has just enough oxygen to close every shell. The learned potentials NEP89 and PET-MAD melted the film and cooled it over about 160 ps, with restraints that kept the faces' chosen bonds, the layers and a small dipole, and kept it from crystallising. It was chosen from several such quenches for a clean gap and a weak field in the channel, in r²SCAN. r²SCAN made and undid 24 defects in it, to let it settle, and relaxed its atoms and its period. A real interface has many local structures, and this is only one model.", "method": "XPS binding energies by ΔSCF in VASP 6.6.1, with plane waves to 420 eV and PAW potentials, in the screened hybrid HSE06, the meta-GGA r²SCAN and the GGA PBEsol, each self-consistent. A binding energy is the total energy with one core electron taken from one atom, less the ground state's, with the atoms held. The valence electrons relax about the hole. The hole is spherical and has no spin, and the other core electrons are frozen, so there are no multiplets, spin–orbit splittings, satellites or widths. The structures were relaxed beforehand in our DFT code's HSE06. The runs have the one k-point (¼, ¼, ¼). The electron leaves the cell, and the hole's periodic images are removed by this study's own solution of Komsa and Pasquarello's model, with the layers' calculated optical permittivities. That leaves a lone hole at its nearest interface, with the thick layer on each side going on for ever, and with any layer of under 8.5 Å between them as it is. No layer has free carriers. The PAW files are As_GW, H, Hf_sv_GW, In_d and O. VASP's warning from BRMIX comes once, as a charged cell's run starts from neutral atoms' densities, and is harmless there. Where mixing didn't settle, a run went on by direct minimisation, and any error from FEXCP is that first try's.", "known_errors": "Against measurements, this study's HSE06 values (r²SCAN's at metals) were off on average by 0.32 eV (28.4%) in 55 shifts of atoms at interfaces or defects (with the right sign in 50 of the 51 of 0.3 eV or more), 0.33 eV (12.1%) in 16 shifts between layers (with the right sign in 16 of the 16 of 0.3 eV or more) and 0.42 eV (42% of a typical shift of 1 eV) in 38 lines counted from another element's or from a metal's Fermi level. Our marks are 25% with nine right signs in ten for each of the first two groups, and 0.5 eV for the third. By those, the first misses. Without GeO₂'s values, whose miss led us to change Ge's PAW file, the first group was 0.29 eV (26.6%) off, and the first misses. 49 more measured values have no calculated one. A measured peak's assignment to a bonding is itself often inferred, and some were measured on another shell, as Ga's and Ge's 3d. Of the shifts in the first two groups, As's 2 were 0.53 eV (54%) off. As a test of the frozen core, HSE06's shifts between gas molecules were set against all-electron ΔSCF in PySCF: As 3d was, in one shift, 0.16 eV (4%) too large. In r²SCAN, a cell of twice the area moved six shifts in three clean stacks by up to 0.04 eV (4% of a shift of 1 eV), and a 4 × 4 mesh of k-points by up to 0.01. A shift between two layers includes this model's interface dipole. Its error can only be judged from the band offsets, which have the functional's own error too.", "conventions": "A shift is positive where the binding energy is higher, and counts from a layer's mean line in the clean stack: As 3d from that of the InAs. A mean line is that of the layer's regular inner atoms, with their mean initial state and the mean screening of up to three of them. A shift's initial-state part is that of the core's Kohn–Sham level in the ground state, and its final-state part is the rest, which comes from how the hole is screened. Each binding energy is calculated as a difference from the same line in a gas. A shift uses no measured value. The valence edge of InAs is its bulk's, at the layer's middle in the clean stack, in each functional's own bands, and a crystal's includes spin–orbit coupling. Its distance from this cell's last filled level is our DFT code's, with r²SCAN's for PBEsol. A measurement from the Fermi level is higher by that level's height over the edge. An IAO charge is an atom's charge in our DFT code's intrinsic atomic orbitals, in HSE06, without the hole. Atoms keep their numbers in the clean stack. A depth counts from the plane that divides two layers, which an interface's own atoms can lie on either side of. Interface 1 is the upper cation-terminated (001) face of InAs under HfO₂. Interface 2 is the lower cation-terminated (001) face of InAs under HfO₂.", "mean_lines": [{"line": "As 3d", "layer": "InAs", "inner_atoms": 24, "of_which_a_hole_counts_in_the_mean": 1, "shift_eV": "the zero", "As 3d binding energy from the valence edge of InAs, less that of gaseous AsH₃ from the vacuum, eV": {"HSE06": -8.63, "r²SCAN": -8.55, "PBEsol": -8.17}, "standard_deviation_of_their_initial_state_shifts_in_PBEsol_eV": 0.04, "slope_of_the_layer's_initial_state_shifts_along_z_in_PBEsol_eV_per_nm": 0.08, "part of the line that is screening by the other layers, in the continuum model, eV": 0.02}], "atoms_with_a_hole": [{"atom": "As45", "place": "8.2 Å into the InAs from interface 1", "bonds_angstrom": {"In54": 2.633, "In40": 2.639, "In37": 2.646, "In55": 2.651}, "iao_charge": -0.26, "As 3d shift, eV": {"HSE06": 0.0, "r²SCAN": 0.0, "PBEsol": 0.0}, "parts_of_PBEsol's_shift_eV": {"initial_state": 0.0, "final_state": 0.0}}, {"atom": "As16", "place": "1.9 Å into the InAs from interface 2", "bonds_angstrom": {"In8": 2.609, "In19": 2.663, "In24": 2.664, "In3": 2.886}, "iao_charge": -0.28, "As 3d shift, eV": {"HSE06": -0.14, "r²SCAN": -0.13, "PBEsol": -0.13}, "parts_of_PBEsol's_shift_eV": {"initial_state": -0.1, "final_state": -0.03}}], "agreement_of_the_functionals_on_those_shifts": {"margin": 0.1, "all methods": {"on_each_atom's_sign": {"agree": 1, "disagree": 0, "too_close_to_tell": 1}, "on_each_pair's_order": {"agree": 1, "disagree": 0}}, "r²SCAN against HSE06": {"on_each_atom's_sign": {"agree": 1, "disagree": 0, "too_close_to_tell": 1}, "on_each_pair's_order": {"agree": 1, "disagree": 0}, "mean_difference": 0.005, "mean_absolute_difference_as_percent_of_the_mean_size": null, "mean_absolute_difference_in_changes_between_atoms_as_percent_of_their_mean_size": 7.1}, "PBEsol against HSE06": {"on_each_atom's_sign": {"agree": 1, "disagree": 0, "too_close_to_tell": 1}, "on_each_pair's_order": {"agree": 1, "disagree": 0}, "mean_difference": 0.005, "mean_absolute_difference_as_percent_of_the_mean_size": null, "mean_absolute_difference_in_changes_between_atoms_as_percent_of_their_mean_size": 7.1}}, "PBEsol's initial-state shifts of all the As atoms, with no hole": [{"layer": "InAs", "bonded_to": "four In", "atoms": 40, "mean_eV": -0.02, "range_eV": [-0.34, 0.16]}], "median minutes for one hole on 32 CPUs, with each functional starting from the last one's orbitals": {"PBEsol": 10.3, "r²SCAN": 12.1, "HSE06": 62.2}, "run_times": ["single points of the ground state in VASP, in PBEsol, then r²SCAN, then HSE06 (227 atoms): 5,226 s on 32 vCPUs (AMD EPYC).", "single points with a core hole in VASP, in PBEsol, then r²SCAN, then HSE06, 2 runs (227 atoms): 4,351 to 5,840 s each on 32 vCPUs (AMD EPYC)."]}